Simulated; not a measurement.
{"series": "added HX (3.0 per nm², or 4/3 for each (1×1) cell of the unreconstructed face), on hydroxylated monoclinic ZrO₂(-111), with 4.5 bridging OH per nm²", "what_changes": "the halogen X", "about": "These values are gathered from the members' own records, and the series may have further members that aren't given here. A pair of members is compared in the methods that have both. The methods disagree on it if two put it in opposite orders, each by more than any stated margin, and it's otherwise too close to tell if one is within that margin. Signs are counted likewise. A percentage is null where the mean size is within the margin. Agreement between methods doesn't show that they're right.", "quantities": [{"quantity": "the mean energy of HX(g) → HX(surface, split or whole), in eV", "methods_and_checks": ["r²SCAN+rVV10, on the lowest structures that a search on learned potentials and DFT's relaxations found. A mean or a change counts from the starting surface. RPBE, rev-vdW-DF2 and HSE06 are single points on the r²SCAN+rVV10 structures and lattice, and of those only rev-vdW-DF2 has dispersion. The cell keeps the untreated lattice, so a modified layer can be strained. Energies have no zero-point, thermal or spin–orbit terms, and none is a barrier. These values haven't been checked against measurements."], "members": [{"member": "F", "note": "Back bonds broken in the cell: 3 (3 of them to the starting surface's bridging OH, NHₓ or F). Added atoms that lie beneath a neighbour, other than H on N, O or a halogen: 0. Still whole: 0 of the 4 HF. Formed, and still on the surface: 3 H₂O (3 bonded to an atom of the surface).", "r²SCAN+rVV10": -1.82, "RPBE": -1.25, "rev-vdW-DF2": -1.64, "HSE06": -1.63}, {"member": "Cl", "note": "Back bonds broken in the cell: 4 (4 of them to the starting surface's bridging OH, NHₓ or F). Added atoms that lie beneath a neighbour, other than H on N, O or a halogen: 0. Still whole: 0 of the 4 HCl. New bonds among the surface's own atoms: 1 Zr–O. Formed, and still on the surface: 3 H₂O (3 bonded to an atom of the surface).", "r²SCAN+rVV10": -1.78, "RPBE": -1.09, "rev-vdW-DF2": -1.59, "HSE06": -1.56}], "agreement": {"margin": 0.03, "all methods": {"on_each_member's_sign": {"agree": 2, "disagree": 0}, "on_each_pair's_order": {"agree": 1, "disagree": 0}}, "RPBE against r²SCAN+rVV10": {"on_each_member's_sign": {"agree": 2, "disagree": 0}, "on_each_pair's_order": {"agree": 1, "disagree": 0}, "mean_difference": 0.63, "mean_absolute_difference_as_percent_of_the_mean_size": 35.0, "mean_absolute_difference_in_changes_between_members_as_percent_of_their_mean_size": 300.0}, "rev-vdW-DF2 against r²SCAN+rVV10": {"on_each_member's_sign": {"agree": 2, "disagree": 0}, "on_each_pair's_order": {"agree": 1, "disagree": 0}, "mean_difference": 0.185, "mean_absolute_difference_as_percent_of_the_mean_size": 10.3, "mean_absolute_difference_in_changes_between_members_as_percent_of_their_mean_size": 25.0}, "HSE06 against r²SCAN+rVV10": {"on_each_member's_sign": {"agree": 2, "disagree": 0}, "on_each_pair's_order": {"agree": 1, "disagree": 0}, "mean_difference": 0.205, "mean_absolute_difference_as_percent_of_the_mean_size": 11.4, "mean_absolute_difference_in_changes_between_members_as_percent_of_their_mean_size": 75.0}}}, {"quantity": "the rise of the vacuum level over the slab's inside, in eV", "methods_and_checks": ["r²SCAN+rVV10, on the lowest structures that a search on learned potentials and DFT's relaxations found. A mean or a change counts from the starting surface. RPBE, rev-vdW-DF2 and HSE06 are single points on the r²SCAN+rVV10 structures and lattice, and of those only rev-vdW-DF2 has dispersion. The cell keeps the untreated lattice, so a modified layer can be strained. Energies have no zero-point, thermal or spin–orbit terms, and none is a barrier. These values haven't been checked against measurements. A rebuilt layer's shift of levels depends on the structure that its search ended in, which all the methods share. In 76 such layers a second search moved it by a mean 22% (0.24 eV) in r²SCAN+rVV10, and by up to 2 eV, with a change of sign. It moved 78 plain overlayers' shifts by a mean 4%, and seven of those by 0.05 to 0.5 eV."], "members": [{"member": "F", "r²SCAN+rVV10": 0.61, "RPBE": 0.59, "rev-vdW-DF2": 0.56, "HSE06": 0.67}, {"member": "Cl", "r²SCAN+rVV10": 1.02, "RPBE": 1.04, "rev-vdW-DF2": 0.95, "HSE06": 1.06}], "agreement": {"margin": 0.03, "all methods": {"on_each_member's_sign": {"agree": 2, "disagree": 0}, "on_each_pair's_order": {"agree": 1, "disagree": 0}}, "RPBE against r²SCAN+rVV10": {"on_each_member's_sign": {"agree": 2, "disagree": 0}, "on_each_pair's_order": {"agree": 1, "disagree": 0}, "mean_difference": 0.0, "mean_absolute_difference_as_percent_of_the_mean_size": 2.5, "mean_absolute_difference_in_changes_between_members_as_percent_of_their_mean_size": 9.8}, "rev-vdW-DF2 against r²SCAN+rVV10": {"on_each_member's_sign": {"agree": 2, "disagree": 0}, "on_each_pair's_order": {"agree": 1, "disagree": 0}, "mean_difference": -0.06, "mean_absolute_difference_as_percent_of_the_mean_size": 7.4, "mean_absolute_difference_in_changes_between_members_as_percent_of_their_mean_size": 4.9}, "HSE06 against r²SCAN+rVV10": {"on_each_member's_sign": {"agree": 2, "disagree": 0}, "on_each_pair's_order": {"agree": 1, "disagree": 0}, "mean_difference": 0.05, "mean_absolute_difference_as_percent_of_the_mean_size": 6.1, "mean_absolute_difference_in_changes_between_members_as_percent_of_their_mean_size": 4.9}}}, {"quantity": "the energy to take off H₂O(g), in eV", "methods_and_checks": ["r²SCAN+rVV10. Each value is one local removal from the lowest structure that a search found, with ligands from within 5 Å. What stays behind was only relaxed, so a value is an upper bound, and can jump by several eV between members with the atom that was within reach and how well its hole heals. All the methods share those structures, so their agreement doesn't make such a jump a trend in etching. None has been checked against a measurement. RPBE, rev-vdW-DF2 and HSE06 are single points on the r²SCAN+rVV10 structures and lattice, and of those only rev-vdW-DF2 has dispersion. The cell keeps the untreated lattice, so a modified layer can be strained. Energies have no zero-point, thermal or spin–orbit terms, and none is a barrier."], "members": [{"member": "F", "note": "Bonds cut: 1 Zr–O. It had 2 of its 2 ligands already.", "r²SCAN+rVV10": 1.16, "RPBE": 0.46, "rev-vdW-DF2": 1.01, "HSE06": 0.84}, {"member": "Cl", "note": "Bonds cut: 1 Zr–O. It had 2 of its 2 ligands already.", "r²SCAN+rVV10": 1.31, "RPBE": 0.77, "rev-vdW-DF2": 1.18, "HSE06": 1.07}], "agreement": {"margin": 0.03, "all methods": {"on_each_member's_sign": {"agree": 2, "disagree": 0}, "on_each_pair's_order": {"agree": 1, "disagree": 0}}, "RPBE against r²SCAN+rVV10": {"on_each_member's_sign": {"agree": 2, "disagree": 0}, "on_each_pair's_order": {"agree": 1, "disagree": 0}, "mean_difference": -0.62, "mean_absolute_difference_as_percent_of_the_mean_size": 50.2, "mean_absolute_difference_in_changes_between_members_as_percent_of_their_mean_size": 106.7}, "rev-vdW-DF2 against r²SCAN+rVV10": {"on_each_member's_sign": {"agree": 2, "disagree": 0}, "on_each_pair's_order": {"agree": 1, "disagree": 0}, "mean_difference": -0.14, "mean_absolute_difference_as_percent_of_the_mean_size": 11.3, "mean_absolute_difference_in_changes_between_members_as_percent_of_their_mean_size": 13.3}, "HSE06 against r²SCAN+rVV10": {"on_each_member's_sign": {"agree": 2, "disagree": 0}, "on_each_pair's_order": {"agree": 1, "disagree": 0}, "mean_difference": -0.28, "mean_absolute_difference_as_percent_of_the_mean_size": 22.7, "mean_absolute_difference_in_changes_between_members_as_percent_of_their_mean_size": 53.3}}}]}